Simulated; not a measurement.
{"series": "Adsorption of the compounds MCl5 on Si(100)-(2×1), with one F on each dimer atom", "what_changes": "the central atom M", "about": "These values are gathered from the members' own records, and the series may have further members that aren't given here. A pair of members is compared in the methods that have both. The methods disagree on it if two put it in opposite orders, each by more than any stated margin, and it's otherwise too close to tell if one is within that margin. Signs are counted likewise. A percentage is null where the mean size is within the margin. Agreement between methods doesn't show that they're right.", "quantities": [{"quantity": "adsorption energy, in eV", "methods_and_checks": ["Plane-wave PAW DFT, with one adsorbate in a periodic slab's cell. A learned potential proposed the poses, r²SCAN+rVV10 relaxed the best, and the other functionals took its lowest structure, which they relaxed again on metals and left as it was elsewhere, so another form may be lower in them. Each value is for the lowest structure found in which the adsorbate stays whole, counted from the clean slab and the free adsorbate, and is negative for binding. A member that reacted in every start, or in effect in its lowest structure, is missing. Reactions weren't searched for and no barrier was calculated, so a member with no remark on a lower product may be only metastable too. Members can also differ in their cell, as each one's coverage shows, and unlike surfaces in their slab's thickness and in how fully they're ended."], "members": [{"member": "MoCl5", "note": "0.8 per nm²; Mo bonded to the surface's F at 2.38 Å; the search also met a lower product of a reaction, at -0.75 eV in r²SCAN+rVV10; its class is unchecked against measurements", "r²SCAN+rVV10": -0.69, "rev-vdW-DF2": -0.53, "RPBE-D3": -0.32, "HSE06-D3": -0.75, "ωB97M-V": -0.82}, {"member": "TaCl5", "note": "0.8 per nm²; Ta bonded to the surface's F at 2.29 Å; its class is unchecked against measurements", "r²SCAN+rVV10": -0.76, "rev-vdW-DF2": -0.58, "RPBE-D3": -0.35, "HSE06-D3": -0.82, "ωB97M-V": -0.92}, {"member": "WCl5", "note": "0.8 per nm²; W bonded to the surface's F at 2.32 Å; its class is unchecked against measurements", "r²SCAN+rVV10": -0.68, "rev-vdW-DF2": -0.51, "RPBE-D3": -0.31, "HSE06-D3": -0.77, "ωB97M-V": -0.84}], "agreement": {"margin": 0.05, "all methods": {"on_each_member's_sign": {"agree": 3, "disagree": 0}, "on_each_pair's_order": {"agree": 0, "disagree": 0, "too_close_to_tell": 3}}, "rev-vdW-DF2 against r²SCAN+rVV10": {"on_each_member's_sign": {"agree": 3, "disagree": 0}, "on_each_pair's_order": {"agree": 1, "disagree": 0, "too_close_to_tell": 2}, "mean_difference": 0.17, "mean_absolute_difference_as_percent_of_the_mean_size": 23.9, "mean_absolute_difference_in_changes_between_members_as_percent_of_their_mean_size": 25.0}, "RPBE-D3 against r²SCAN+rVV10": {"on_each_member's_sign": {"agree": 3, "disagree": 0}, "on_each_pair's_order": {"agree": 0, "disagree": 0, "too_close_to_tell": 3}, "mean_difference": 0.383, "mean_absolute_difference_as_percent_of_the_mean_size": 54.0, "mean_absolute_difference_in_changes_between_members_as_percent_of_their_mean_size": 50.0}, "HSE06-D3 against r²SCAN+rVV10": {"on_each_member's_sign": {"agree": 3, "disagree": 0}, "on_each_pair's_order": {"agree": 1, "disagree": 0, "too_close_to_tell": 2}, "mean_difference": -0.07, "mean_absolute_difference_as_percent_of_the_mean_size": 9.9, "mean_absolute_difference_in_changes_between_members_as_percent_of_their_mean_size": 37.5}, "ωB97M-V against r²SCAN+rVV10": {"on_each_member's_sign": {"agree": 3, "disagree": 0}, "on_each_pair's_order": {"agree": 2, "disagree": 0, "too_close_to_tell": 1}, "mean_difference": -0.15, "mean_absolute_difference_as_percent_of_the_mean_size": 21.1, "mean_absolute_difference_in_changes_between_members_as_percent_of_their_mean_size": 37.5}}}]}